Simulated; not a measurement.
{"reaction": "Rh(EtCp)(chd) + OH → Rh(cyclo[CH2CHCHCHCHCH])(EtCp) + H2O", "what": "Abstraction in the gas: OH takes H from C.", "abbreviations": {"EtCp": "ethylcyclopentadienyl, C7H9", "chd": "1,3-cyclohexadiene, C6H8"}, "about": "One reaction of two uncharged molecules in the gas. The first is a precursor for atomic layer or chemical vapour deposition, a fragment of one or the product of its earlier exchanges, and the other a co-reactant, etchant, by-product or radical that it may meet. Such reactions run where doses overlap, and are only analogues of those on a surface. The reaction was listed by rule, so the same pair may react faster in another way, and its molecules may never have been made. Each is taken as a monomer, though some, such as BH3 and many of Al's, dimerise. Formulas show which atoms are joined, and no multiple bonds.", "method": {"program": "PySCF 2.15.1, in Gaussian basis sets with density fitting. Elements beyond Kr have scalar-relativistic core potentials, and lighter ones no relativity.", "search": "The learned potential OrbMol-v2 searched each molecule's shapes, conformers and spins. It sought the path from random guesses with the bonds half made, and by drawing the free molecules together, and followed each saddle down on both sides. Isomers of one complex are taken to interconvert freely.", "structures": "The lowest few forms of each molecule and the lowest path's saddles were relaxed in ωB97X-D3(BJ), in def2-TZVP with def2-SVP on C and H. So were that path's intermediates, and the reactants' complex and the deepest one where the potential binds them by over 34 kJ/mol, in one whole spin. That functional also gave the harmonic vibrations (by finite differences), the dipoles, the Mayer bond orders and the Hirshfeld charges, whose free atoms are spherical, spin-restricted Hartree–Fock ones.", "energies": "Single points on those structures in def2-TZVPD, with no counterpoise correction. ωB97M-V is the main method, and each molecule has the spin that is lowest in it. Open shells are unrestricted, and so is a singlet saddle, pair's complex or molecule with a partly filled d shell, where ωB97X-D3(BJ) finds that lower. Those states were tested for stability only in that functional, from which the others start. The d⁰ molecules of Cr, Ru and Os were tested too, unless a doubt says otherwise, but are taken as open shells only where all four functionals prefer that by 8 kJ/mol or more, since exact exchange favours it. Other singlet molecules are restricted and untested. r²SCAN has no exact exchange, and usually puts barriers too low. Spin–orbit coupling is left out, but for the levels of free O, OH and halogen atoms, which are from separate first-order PBE0 runs in our DFT code.", "thermal_terms": "Ideal gases at 1 bar, of rigid rotors with unscaled harmonic vibrations, each in one conformer. The entropy of modes under about 100 cm⁻¹ is damped by Grimme's formula. All the methods share these terms.", "rates": "Transition-state theory from the free reactants over each saddle, with Eckart's tunnelling. That is in series with their meeting, as hard spheres 5 Å across, and with the products' parting, by detailed balance with such a meeting (or for a single product, with its falling apart at kT/h). They're forward rates, in the limit of high pressure, with any complex in a steady state. An error of 10 kJ/mol changes one eightfold at 300 °C. The shared entropies' error can be tenfold too, and isn't in the spread."}, "known_errors": ["Against measurements on small molecules, ωB97M-V missed three of our five marks. Its reaction enthalpies are off by 7 kJ/mol on average (8%) in 27 cases with no transition metal, which passed, and by 20 (24%) in 14 with one, which missed. Its 16 rates of abstraction are off threefold on average, which passed. Its 12 other rates are off twentyfold, and their changes between like cases by 106%, which missed. The worst are its only two of transition metals: Ti(NMe2)4 with NH3 is ten million times too slow, for no known reason, and Fe(CO)4 with H2, which changes spin, 20,000 times too fast. Its 20 activation energies are off by 7 kJ/mol (42%), which missed. In that order CCSD(T), which lacks that Ti case, is off by 6%, 16%, elevenfold, eightfold and 21%. Four more cases have no calculated rate. Nearly all the rates are of silanes and germanes, and none is of Mo, W, Ru, Rh or Ir, nor of an exchange between centres, a silylation, an addition to an oxo or a transfer of O.", "In 47 random cases with a rate, most of them small, a separate search from other random starts gave one over ten times higher in 1 (2%), by 300,000 times, and over ten times lower in 2.", "DFT refines only the potential's lowest saddle for a stage, unless that fails. "], "molecules": {"Rh(EtCp)(chd)": {"spin": "singlet", "reacting_bonds": ["C–H 1.11 Å, order 0.94"], "charges_e": ["Rh +0.33", "C -0.08"], "dipole_D": 0.2, "symmetry_number": 1}, "OH": {"spin": "doublet", "dipole_D": 1.75, "symmetry_number": 1}, "Rh(cyclo[CH2CHCHCHCHCH])(EtCp)": {"spin": "doublet", "charges_e": ["Rh +0.30"], "dipole_D": 0.47, "symmetry_number": 1}, "H2O": {"spin": "singlet", "reacting_bonds": ["O–H 0.96 Å, order 1.00"], "dipole_D": 2.05, "symmetry_number": 2}}, "reaction_enthalpy_at_298_K_kJ_mol": {"ωB97M-V": -152.6, "PW6B95-D3(BJ)": -154.6, "PBE0-D3(BJ)": -143.9, "r²SCAN-D4": -146.3, "range": "10.7 kJ/mol, 7% of their mean size", "signs": "agree"}, "of_which_zero_point_kJ_mol": -1.8, "reaction_entropy_at_298_K_J_mol_K": 17.0, "ωB97M-V_reaction_free_energy_at_1_bar_kJ_mol": {"100 °C": -158.8, "200 °C": -160.4, "300 °C": -162.1, "400 °C": -163.6}, "paths": [{"whole_spin": "doublet", "tries": 224, "path": "The lowest found. A lower one may exist.", "stages": [{"saddle_between": "the reactants' complex and the products' complex, by descents on the potential, whose saddle is like this one", "imaginary_mode_cm-1": "1667i", "enthalpy_over_the_free_reactants_at_298_K_kJ_mol": {"ωB97M-V": -64.2, "PW6B95-D3(BJ)": -68.1, "PBE0-D3(BJ)": -74.3, "r²SCAN-D4": -97.7, "range": "33.5 kJ/mol, 44% of their mean size", "signs": "agree"}, "of_which_zero_point_kJ_mol": -3.1, "entropy_at_298_K_J_mol_K": -146.0, "parting": ["C–H 1.37 Å, order 0.51"], "forming": ["O–H 1.23 Å, order 0.45"], "other_bonds_between_the_two": ["Rh–O 2.10 Å, order 0.50"], "charge_on_the_first_reactants_atoms_e": 0.17, "spin_on_them": 0.93, "structure_Å": "Rh 0.00 0.00 0.00; C -0.92 -2.93 2.17; H -0.96 -4.02 2.34; H -1.54 -2.45 2.93; H -1.37 -2.71 1.18; C 0.52 -2.42 2.21; H 1.14 -2.98 1.49; H 0.96 -2.63 3.20; C 0.66 -0.95 1.92; C 1.75 -0.33 1.21; H 2.63 -0.86 0.85; C 1.56 1.09 1.21; H 2.23 1.83 0.78; C 0.29 1.34 1.78; H -0.18 2.31 1.90; C -0.25 0.08 2.24; H -1.22 -0.05 2.72; C 0.97 -0.66 -1.80; H 2.03 -0.82 -1.56; C 0.63 0.40 -2.71; H 1.37 1.16 -2.96; C -0.65 0.44 -3.26; H -0.90 1.27 -3.93; C -1.67 -0.46 -2.88; H -2.56 -0.50 -3.53; H -2.01 0.17 -1.71; C -1.26 -1.78 -2.23; H -2.08 -2.16 -1.60; H -1.07 -2.57 -2.99; C 0.00 -1.61 -1.39; H 0.37 -2.52 -0.91; O -1.99 0.41 -0.50; H -2.16 1.35 -0.39"}], "lowest_complexes_found": [{"what": "the reactants' complex", "enthalpy_over_the_free_reactants_at_298_K_kJ_mol": {"signs": "agree"}, "entropy_at_298_K_J_mol_K": -128.6, "parting": ["C–H 1.10 Å, order 0.92"], "forming": ["O–H 2.33 Å, order 0.00"], "other_bonds_between_the_two": ["Rh–O 1.94 Å, order 0.84"], "charge_on_the_first_reactants_atoms_e": 0.27, "spin_on_them": 0.86}]}], "rates": {"°C": [100, 200, 300, 400], "log10_rate_constant_cm3_per_molecule_and_s": {"ωB97M-V": [-9.3, -9.2, -9.2, -9.2], "PW6B95-D3(BJ)": [-9.3, -9.2, -9.2, -9.2], "PBE0-D3(BJ)": [-9.3, -9.2, -9.2, -9.1], "r²SCAN-D4": [-9.3, -9.2, -9.2, -9.1], "range": [0.0, 0.0, 0.0, 0.1]}, "ωB97M-V_log10_chance_per_collision": [0.0, 0.0, 0.0, -0.1], "ωB97M-V_limited_at_300_°C_by": "the reactants' meeting, so this is only a ceiling, and the need to line up can make the real rate far lower", "ωB97M-V_tunnelling_factor_at_the_highest_saddle": [1.0, 1.0, 1.0, 1.0]}, "doubts": ["Some of these results are doubtful; see the notes after them."], "notes_on_the_results": {"doubts": ["On the potential the doublet saddle's descent towards the products stops in a strained form, about 47 kJ/mol over them. The way between the two wasn't sought, so the barrier may be higher.", "Its highest saddle lies below the free reactants in electronic energy, where transition-state theory overstates the rate. No barrier was sought on the way into the complex before it."]}, "run_times": ["search over shapes, conformers and spins, with the learned potential OrbMol-v2, 2 runs (30 to 31 atoms): 227 to 333 s each on 16 vCPUs (AMD EPYC).", "ωB97X-D3(BJ) relaxations and vibrations, and single points in four functionals, in PySCF, 2 runs (30 to 31 atoms): 4,658 to 6,337 s each on 16 vCPUs (AMD EPYC).", "search over shapes, conformers and spins, with the learned potential OrbMol-v2, 2 runs (2 to 3 atoms): 9 to 13 s each on 4 vCPUs (Intel Xeon).", "ωB97X-D3(BJ) relaxations and vibrations, and single points in four functionals, in PySCF, 2 runs (2 to 3 atoms): 7 to 18 s each on 4 vCPUs (AMD EPYC).", "search for a reaction's path, with the learned potential OrbMol-v2, 2 runs (33 atoms): 1,781 to 2,337 s each on 16 vCPUs (AMD EPYC).", "ωB97X-D3(BJ) saddle search and vibrations, and single points in four functionals, in PySCF (33 atoms): 6,518 s on 16 vCPUs (AMD EPYC).", "ωB97X-D3(BJ) relaxation of a complex, its vibrations, and single points in four functionals, in PySCF (33 atoms): 11,037 s on 16 vCPUs (Intel Xeon)."]}